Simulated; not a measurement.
{"formula": "La2NiCu3Si4", "space_group": "P-4m2", "property": "Bader charges", "method": {"name": "r²SCAN, with Bader's analysis of the density", "program": "our DFT code", "known_error": "In our tests on over 100 crystals, our DFT code's and VASP's mean charges of an element differed by 0.01 e in the median, and by about 0.3 e at most, in perchlorates, where our DFT code's match a calculation with all the electrons."}, "notes": ["Sites are numbered by element in the order of the structure's list, and are given only where an element's atoms differ by 0.05 e or more.", "A Bader charge is not an oxidation state: in a salt it's usually smaller, and in an alloy it also counts how the atoms share the space.", "Our own script averages the atoms' charges, and gives any maximum of the density on a bond between two like atoms of a non-metal or metalloid to those atoms.", "Electrons between the atoms, as in an electride, count as an atom's unless the density has a maximum there."], "values": {"mean_charges_e": {"La": 1.51, "Ni": -0.47, "Cu": -0.29, "Si": -0.42}, "charges_of_unlike_sites_e": {"Si1": -0.5, "Si2": -0.34}, "mean_basin_volumes_Å3": {"La": 20.3, "Ni": 14.5, "Cu": 14.2, "Si": 17.6}}, "structure": {"cell": {"a": 4.146, "c": 9.783}, "sites": [["La", "2g", 0, 0.5, 0.2484], ["Ni", "1a", 0, 0, 0], ["Cu", "1b", 0.5, 0.5, 0], ["Cu", "1c", 0.5, 0.5, 0.5], ["Cu", "1d", 0, 0, 0.5], ["Si", "2g", 0, 0.5, 0.6282], ["Si", "2g", 0, 0.5, 0.8809]], "relaxed_in": "r²SCAN", "starting_structure": "a guess, made by putting other elements into another crystal's structure, and relaxing or resizing it with learned potentials"}, "ground_state": {"method": "r²SCAN", "program": "our DFT code", "energy_above_hull_meV_per_atom": 6, "magnetic_order": "none"}, "run_times": {"this_property": ["Our DFT code, r²SCAN single point with Bader charges (10 atoms, 576 k-points): 60 s on 4 vCPUs (AMD EPYC)."]}}